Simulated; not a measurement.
{"series": "Adsorption of CO on bare TiO₂ and SrTiO₃", "what_changes": "the form and face", "about": "These values are gathered from the members' own records, and the series may have further members that aren't given here. A pair of members is compared in the methods that have both. The methods disagree on it if two put it in opposite orders, each by more than any stated margin, and it's otherwise too close to tell if one is within that margin. Signs are counted likewise. A percentage is null where the mean size is within the margin. Agreement between methods doesn't show that they're right.", "quantities": [{"quantity": "adsorption energy, in eV", "methods_and_checks": ["Plane-wave PAW DFT, with one adsorbate in a periodic slab's cell. A learned potential proposed the poses, r²SCAN+rVV10 relaxed the best, and the other functionals took its lowest structure, which they relaxed again on metals and left as it was elsewhere, so another form may be lower in them. Each value is for the lowest structure found in which the adsorbate stays whole, counted from the clean slab and the free adsorbate, and is negative for binding. A member that reacted in every start, or in effect in its lowest structure, is missing. Reactions weren't searched for and no barrier was calculated, so a member with no remark on a lower product may be only metastable too. Members can also differ in their cell, as each one's coverage shows, and unlike surfaces in their slab's thickness and in how fully they're ended."], "members": [{"member": "bare rutile TiO₂(110)", "note": "0.9 per nm²; C bonded to the surface's Ti at 2.41 Å", "r²SCAN+rVV10": -0.57, "rev-vdW-DF2": -0.5, "RPBE-D3": -0.4, "HSE06-D3": -0.57, "ωB97M-V": -0.52}, {"member": "bare anatase TiO₂(101)", "note": "0.9 per nm²; C bonded to the surface's Ti at 2.48 Å", "r²SCAN+rVV10": -0.51, "rev-vdW-DF2": -0.43, "RPBE-D3": -0.34, "HSE06-D3": -0.49, "ωB97M-V": -0.46}, {"member": "bare anatase TiO₂(001)", "note": "0.8 per nm²; C bonded to the surface's Ti at 2.08 Å, with 1 Ti–O bond of the slab opened; counted from a metastable form of the clean slab", "r²SCAN+rVV10": -1.55, "rev-vdW-DF2": -1.32, "RPBE-D3": -1.01, "HSE06-D3": -1.63, "ωB97M-V": -1.17}, {"member": "bare tetragonal SrTiO₃(001), TiO₂-ended", "note": "0.8 per nm²; O bonded to the surface's Ti at 2.04 Å, with 3 Ti–O and 4 Sr–O bonds of the slab opened, in effect a carbonate, with two of the surface's O; its own record has a doubt", "r²SCAN+rVV10": -0.99, "rev-vdW-DF2": -1.01, "RPBE-D3": -0.78, "HSE06-D3": -0.8}, {"member": "bare tetragonal SrTiO₃(001), SrO-ended", "note": "0.8 per nm²; C bonded to the surface's O at 1.29 Å, with 1 Ti–O and 2 Sr–O bonds of the slab opened", "r²SCAN+rVV10": -1.18, "rev-vdW-DF2": -1.07, "RPBE-D3": -0.89, "HSE06-D3": -1.26, "ωB97M-V": -0.9}], "agreement": {"margin": 0.05, "all methods": {"on_each_member's_sign": {"agree": 5, "disagree": 0}, "on_each_pair's_order": {"agree": 10, "disagree": 0}}, "rev-vdW-DF2 against r²SCAN+rVV10": {"on_each_member's_sign": {"agree": 5, "disagree": 0}, "on_each_pair's_order": {"agree": 10, "disagree": 0}, "mean_difference": 0.094, "mean_absolute_difference_as_percent_of_the_mean_size": 10.6, "mean_absolute_difference_in_changes_between_members_as_percent_of_their_mean_size": 20.1}, "RPBE-D3 against r²SCAN+rVV10": {"on_each_member's_sign": {"agree": 5, "disagree": 0}, "on_each_pair's_order": {"agree": 10, "disagree": 0}, "mean_difference": 0.276, "mean_absolute_difference_as_percent_of_the_mean_size": 28.8, "mean_absolute_difference_in_changes_between_members_as_percent_of_their_mean_size": 32.0}, "HSE06-D3 against r²SCAN+rVV10": {"on_each_member's_sign": {"agree": 5, "disagree": 0}, "on_each_pair's_order": {"agree": 10, "disagree": 0}, "mean_difference": 0.01, "mean_absolute_difference_as_percent_of_the_mean_size": 7.7, "mean_absolute_difference_in_changes_between_members_as_percent_of_their_mean_size": 23.8}, "ωB97M-V against r²SCAN+rVV10": {"on_each_member's_sign": {"agree": 4, "disagree": 0}, "on_each_pair's_order": {"agree": 6, "disagree": 0}, "mean_difference": 0.19, "mean_absolute_difference_as_percent_of_the_mean_size": 19.9, "mean_absolute_difference_in_changes_between_members_as_percent_of_their_mean_size": 32.7}}}]}